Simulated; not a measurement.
{"material": "amorphous Ge₂₅Te₅₂.₅S₂₂.₅", "family": "chalcogenide glasses", "design": {"Ge": 25, "As": 0, "Sb": 0, "Si": 0, "Ga": 0, "chalcogens": {"Te": 70, "S": 30}}, "nominal_atomic_percent": {"Ge": 25, "Te": 52.5, "S": 22.5}, "method": "One small cell of this glass, which a learned potential quenched from the melt. r²SCAN-D3 in the DFT code relaxed the atoms without spin, in a cell whose volume the potential had set, and HSE06 was run on the result. A gap lies between a cell's highest filled and lowest empty levels at Γ. The gap without tail states leaves about four orbitals per hundred atoms out of each band. The formation energy is from the elements' crystals, with no correction. The quench is many orders of magnitude faster than any real melt's, and the glass has no hydrogen or pores, so a deposited film may be denser or lighter. This composition may crystallise or unmix when it is really melted. In tests r²SCAN-D3 lowered the potential's resting cells by 20 to 75 meV/atom, so the potential's structures are approximate.", "check_against_measurements": "None of these values has been checked against measurements.", "atoms_in_the_cell": {"Ge": 20, "S": 18, "Te": 42}, "shows_crystalline_order": false, "formation_energy_ev_per_atom": -0.044, "r2scan_gap_ev": 0.681, "r2scan_gap_without_tail_states_ev": 1.196, "hse06_gap_ev": 1.043, "hse06_gap_without_tail_states_ev": 1.603, "relaxation": {"converged": true, "steps": 43, "energy_change_ev": -2.489, "largest_force_left_ev_per_angstrom": 0.051}, "structure_from_the_learned_potential": {"cubic_cell_side_angstrom": 13.842, "positions_angstrom": {"Ge": [[13.347, 5.81, 9.453], [10.328, 1.389, 9.707], [12.604, 0.771, 3.575], [6.575, 9.991, 9.962], [8.834, 10.979, 4.246], [8.332, 12.008, 8.507], [12.965, 0.461, 11.989], [11.592, 7.384, 6.802], [9.156, 13.708, 1.865], [2.017, 13.645, 12.033], [2.042, 5.534, 10.932], [5.749, 0.962, 13.545], [1.215, 2.049, 5.878], [10.401, 7.613, 9.872], [7.337, 8.935, 1.931], [13.835, 11.645, 0.66], [8.229, 3.739, 8.092], [12.572, 13.51, 6.945], [12.186, 10.487, 4.753], [7.122, 12.719, 4.615]], "S": [[10.203, 10.697, 5.97], [7.088, 12.129, 10.411], [11.54, 5.918, 10.778], [0.6, 3.995, 10.168], [0.459, 13.452, 10.407], [7.841, 8.94, 4.114], [11.638, 8.849, 8.465], [1.09, 7.318, 9.922], [13.799, 1.461, 7.633], [9.98, 11.646, 2.387], [13.792, 2.621, 4.112], [11.501, 2.088, 11.502], [11.196, 0.244, 5.247], [12.992, 5.683, 7.244], [7.809, 9.846, 8.086], [12.343, 8.132, 4.858], [0.803, 1.267, 13.264], [7.628, 0.643, 3.299]], "Te": [[2.674, 4.125, 6.517], [0.141, 11.375, 6.58], [7.647, 1.878, 10.051], [8.292, 3.876, 12.036], [6.03, 11.14, 1.378], [7.307, 8.456, 11.946], [5.626, 6.971, 1.423], [8.077, 13.553, 13.328], [6.75, 5.196, 3.904], [1.523, 5.532, 3.881], [4.912, 11.412, 3.932], [9.177, 6.556, 6.336], [6.789, 3.178, 5.937], [2.3, 9.214, 2.216], [9.453, 5.248, 3.178], [3.979, 2.827, 8.681], [9.478, 5.961, 0.473], [10.933, 12.726, 9.036], [2.005, 5.85, 13.511], [4.026, 9.562, 9.73], [6.184, 3.511, 0.055], [11.11, 1.615, 1.615], [12.82, 5.876, 2.464], [4.136, 0.487, 1.71], [9.868, 8.635, 1.086], [4.022, 3.176, 2.162], [4.5, 5.128, 10.182], [4.369, 0.64, 11.316], [7.262, 0.006, 6.978], [11.697, 12.371, 13.174], [0.567, 12.844, 2.926], [2.274, 11.365, 13.219], [3.045, 0.263, 5.292], [13.463, 9.18, 1.45], [13.573, 4.248, 0.403], [9.936, 9.499, 11.599], [8.154, 6.368, 8.952], [3.972, 10.679, 7.174], [3.5, 13.34, 7.921], [4.47, 7.753, 12.807], [10.707, 3.047, 7.758], [2.376, 8.003, 4.694]]}}, "structure_relaxed_by_dft": {"cubic_cell_side_angstrom": 13.842, "positions_angstrom": {"Ge": [[13.358, 6.028, 9.991], [10.308, 1.609, 9.564], [12.687, 0.769, 3.452], [6.521, 10.23, 9.833], [8.934, 10.793, 4.023], [8.176, 12.191, 8.176], [13.126, 0.531, 11.862], [11.793, 7.524, 7.101], [9.256, 13.448, 1.633], [2.16, 0.065, 12.118], [2.019, 5.389, 11.438], [5.878, 0.825, 13.613], [1.061, 2.082, 5.957], [10.424, 7.983, 10.147], [7.412, 8.693, 1.68], [0.212, 11.65, 0.617], [7.977, 4.08, 8.147], [12.451, 13.436, 6.78], [12.272, 10.427, 4.665], [7.181, 12.484, 4.318]], "S": [[10.181, 10.654, 5.812], [6.913, 12.445, 10.005], [11.411, 6.194, 11.082], [0.491, 4.079, 10.47], [0.791, 13.728, 10.333], [7.968, 8.756, 3.864], [11.679, 9.088, 8.67], [1.059, 7.371, 10.896], [13.511, 1.402, 7.589], [10.058, 11.383, 2.141], [13.751, 2.658, 4.122], [11.629, 2.114, 11.315], [11.199, 0.129, 5.002], [13.254, 5.981, 7.773], [7.868, 9.987, 8.009], [12.535, 8.118, 5.134], [0.756, 1.359, 13.337], [7.597, 0.351, 2.931]], "Te": [[2.229, 4.241, 6.845], [0.005, 11.354, 6.739], [7.763, 2.149, 10.187], [8.384, 3.817, 12.414], [6.032, 10.894, 1.204], [7.268, 8.9, 11.957], [5.662, 6.753, 1.203], [8.223, 13.409, 13.085], [6.758, 5.123, 4.346], [1.372, 5.609, 4.028], [5.007, 11.12, 3.743], [9.365, 6.645, 6.581], [5.38, 2.764, 4.861], [2.468, 8.649, 1.679], [9.376, 4.571, 3.754], [3.997, 3.011, 8.612], [9.645, 5.269, 1.065], [10.775, 12.901, 8.916], [2.173, 4.896, 0.134], [4.027, 9.658, 9.468], [6.217, 3.371, 0.313], [11.133, 1.474, 1.503], [12.847, 6.066, 2.648], [3.862, 0.29, 1.429], [9.813, 7.978, 0.706], [3.904, 2.828, 2.503], [4.421, 5.196, 10.489], [4.488, 0.859, 11.355], [7.42, 0.102, 6.462], [12.058, 12.243, 12.894], [0.725, 12.916, 2.885], [2.542, 11.588, 13.248], [3.004, 0.352, 5.401], [13.628, 9.15, 1.189], [13.354, 4.386, 0.482], [9.847, 10.043, 11.595], [8.219, 6.82, 9.115], [3.875, 10.938, 7.095], [3.563, 13.605, 8.027], [4.516, 7.581, 12.611], [10.464, 3.369, 7.669], [2.357, 8.18, 4.364]]}}, "run_times": ["a learned potential's quench at 0.5 K/ps in LAMMPS, 4 melts to a run, 4 runs (400 atoms): 4,042 to 4,104 s each on 4 vCPUs (Intel Xeon).", "a learned potential's quench of 6 small cells in LAMMPS (80 atoms): 287 s on 4 vCPUs (AMD EPYC).", "r²SCAN-D3 relaxation, 6 runs (80 atoms): 80 to 617 s each on 16 vCPUs (AMD EPYC).", "r²SCAN-D3 single point, 6 runs (80 atoms): 7 to 17 s each on 16 vCPUs (AMD EPYC, Intel Xeon).", "HSE06 single point, 6 runs (80 atoms): 27 to 40 s each on 16 vCPUs (AMD EPYC)."]}